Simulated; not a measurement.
{"formula": "Sc(SeO3)Br", "space_group": "Pnma", "property": "orbital make-up of the electronic states", "method": {"name": "r²SCAN, with Löwdin's projections of the states", "program": "our DFT code", "known_error": "In our tests on 61 crystals, our DFT code and VASP agreed within 0.05 eV on a centre and 1 point on a share nine times in ten, but another choice of orbitals often changes a share by 10 to 60% of itself, and typically moves a centre by 0.1 eV, or by 0.3 for an early metal's d and 0.7 for a metal's p."}, "notes": ["Our DFT code projects the states on free atoms' orbitals, made orthogonal by Löwdin's method, and our own script averages over energy, so counts and shares are approximate.", "A shell's centre is the mean energy of the middle 80% of its filled states, over all its element's atoms, and its marks are the means around their 10% and 90% points. Its count includes its share of the bonds, so a formally empty shell has one too.", "What a shell has below the lowest energy that is counted, as in the 2s bands of N, O and F, is left out, so its count can be short.", "Energies are from the valence-band top, and states are counted down to −12 eV. A shell may have gaps between its marks, so its centre is a mean and needn't be a level. Weight in a distant band can pull a mark far out, and the centre too.", "The shares of the highest filled and the lowest empty state are means over any states that are degenerate with them. Those within 0.3 eV can differ, since a flatter band nearby can outweigh that state.", "The rest of the states lies in shells that aren't named, such as most elements' outer s, or in no orbital, as between the atoms. Most metals' empty p shells aren't projected on, so their neighbours' counts and shares take in part of that weight.", "The d shell of Sc is wide enough to take in part of the neighbours' states, so its weight in the filled states can be too high.", "These states are calculated without spin–orbit coupling, which would split Br 4p and Se 4p.", "The remaining notes are on the crystal's structure and ground state.", "The gap in r²SCAN is typically 20 to 30% too narrow, by our tests."], "values": {"filled_shells": {"Sc 3d": {"electrons_per_atom": 1.2, "centre_eV": -2.98, "lower_mark_eV": -6.3, "upper_mark_eV": -1.0}, "Se 4p": {"electrons_per_atom": 2.1, "centre_eV": -5.16, "lower_mark_eV": -6.4, "upper_mark_eV": -1.5}, "Br 4p": {"electrons_per_atom": 5.5, "centre_eV": -0.91, "lower_mark_eV": -2.5, "upper_mark_eV": -0.2}, "O 2p": {"electrons_per_atom": 4.9, "centre_eV": -3.11, "lower_mark_eV": -6.4, "upper_mark_eV": -1.1}}, "shares_within_0.3_eV_of_the_valence_band_top_percent": {"Br 4p": 73, "O 2p": 18, "Se 4p": 3, "Sc 3d": 2, "the rest": 4}, "shares_within_0.3_eV_of_the_conduction_band_bottom_percent": {"Sc 3d": 46, "Se 4p": 33, "O 2p": 9, "Br 4p": 1, "the rest": 10}, "shares_of_the_highest_filled_state_percent": {"Br 4p": 73, "O 2p": 17, "Se 4p": 3, "Sc 3d": 2, "the rest": 5}, "shares_of_the_lowest_empty_state_percent": {"Sc 3d": 42, "Se 4p": 36, "O 2p": 9, "Br 4p": 1, "the rest": 11}}, "structure": {"cell": {"a": 7.283, "b": 6.526, "c": 8.604}, "sites": [["Sc", "4c", 0.0948, 0.25, 0.0273], ["Se", "4c", 0.2141, 0.25, 0.6363], ["Br", "4c", 0.4379, 0.25, 0.1807], ["O", "4c", 0.2497, 0.25, 0.8291], ["O", "8d", 0.1303, 0.5674, 0.0723]], "relaxed_in": "r²SCAN", "starting_structure": "a guess, made by putting other elements into another crystal's structure, and relaxing or resizing it with learned potentials"}, "ground_state": {"method": "r²SCAN", "program": "our DFT code", "energy_above_hull_meV_per_atom": 0, "magnetic_order": "none"}, "run_times": {"this_property": ["Our DFT code, r²SCAN single point with density of states (24 atoms, 48 k-points, 504-point k-mesh for the density of states): 80 s on 16 vCPUs (Intel Xeon)."]}}